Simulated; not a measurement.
{"title": "N dissolved in Al, between its sites and at its vacancies", "series": ["Light impurities in Al, at vacancies", "Light impurities in Al, between the sites", "N in elemental metals, at vacancies", "N in elemental metals, between the sites"], "method": "Plane-wave PAW DFT in VASP 6.6.1, in a neutral periodic cell of the ideal crystal, of fixed size, with no spin–orbit coupling. The supercells have no spin, though PBEsol tested the guest's main structures for a moment. The learned potentials PET-MAD-S 1.6 and PET-OMat-S 1.0 proposed structures and shaped the optimiser's steps, and give none of the values. r²SCAN relaxed them with quicker settings: a coarse 2×2×2 k-mesh, a smearing of 0.2 eV, a cutoff of 400 eV, and softer PAW datasets, some with fewer semicore shells. Those also gave the guest's force constants, by central differences with the host held still. Its final energies are single points at 500 eV, with the recommended or harder datasets, on a 5×5×5 mesh in the coarse mesh's density (Harris's energy), extrapolated from a smearing of 0.1 eV to none. For those each structure was given any symmetry that it had within 0.1 Å, and stretched to those datasets' lattice, which was relaxed at 800 eV. r²SCAN+rVV10, PBEsol and RPBE gave single points at those structures on the coarse mesh, stretched to each one's own lattice (for r²SCAN+rVV10 only to first order, by the pressure), and take r²SCAN's correction for the mesh and its force constants. Each relaxed its own gases and elements.", "search": "Each potential relaxed the guest from starts all over the crystal and within 2.8 Å of each vacancy, and shook the lowest forms. r²SCAN screened the unlike low ones by single points, and relaxed the likeliest. A lower form can be missed, and the guest meets no other defect or guest. Twenty random cases were searched again, harder and from another seed but with the same potentials. They gave no lower interstitial, and one trap that was 0.04 eV lower. ", "definitions": "A solution energy is that of putting one guest atom in the crystal, in the lowest form found, and is positive where that costs energy. It's static unless it has the zero-point energies, of the guest and the gas alone. At a vacancy the guest may take the empty site or lie beside it, and the removed atom joins the host. A binding energy is that gained when an interstitial guest meets a vacancy that is already there. A solubility is the guests per host atom in equilibrium with 1 bar of each named gas, for an ideal gas and guests that don't meet. Above about −2 it only says how far the guest's activity must fall for the solution to be dilute, and any compound that the guest forms with the host would cap it. Values at a temperature count the guest's own harmonic vibrations and its equivalent places, but not the host's vibrations, expansion, melting or changes of phase, which can be worth a decade or two. A relaxation volume is the defect's swelling of the crystal at a fixed shape: the rise in the cell's pressure times its volume, over the bulk modulus for an even scaling of the perfect crystal. A free crystal's can differ much where the crystal is anisotropic or its atoms shift under pressure, and a small one even in sign. The strain energy is roughly what the even swelling would release, and hasn't been taken off.", "known_errors": "The main method was set against measurements of B, C, N or O in metals, few of which are the metals of chips: 4 heats of solution were off by 35% on average (0.32 eV, at worst 0.76, and 1 too high), and their changes between hosts by 29%, with the right sign in 3 of the 3 large ones; 3 heats of solution under −2 eV were off by 3% on average (0.18 eV, at worst 0.25, and 2 too high), and their changes between hosts by 15%, with the right sign in 2 of the 2 large ones; 3 solubilities were off by 1.6 decades on average (at worst 1.6, and 1 too high). That missed our marks for the heats of solution. Any other quantity here is unchecked. In tests, a still finer mesh moved solution and binding energies by up to 0.07 eV (6%) in eight cases, harder datasets at 600 eV by up to 0.04 eV (1%) in six, and a self-consistent density moved five solution energies by up to 0.03 eV (1%). Seventeen metals' vacancies were within 3% of a second program's. The fine mesh's own correction can be 0.6 eV (20 to 60%), so the other methods, which borrow it, aren't wholly independent. The cell's size wasn't tested. Relaxation volumes come from the coarse mesh, and were up to 12% off for five interstitials, and probably about 20% for copper's vacancy, though one doubtful test gave 50%.", "host": {"name": "Al", "structure": "face-centred cubic", "space_group": "Fm-3m (225)", "r²SCAN lattice constants, Å": [3.986, 3.986, 3.986], "r²SCAN bulk modulus, under a uniform stretch with no relaxation, GPa": 94, "supercell": "108 sites, about 12 Å or more from their images"}, "forms": {"as an interstitial": {"solution energy, eV": {"from N₂ gas": {"static": {"r²SCAN": -0.82, "r²SCAN+rVV10": -0.92, "PBEsol": -0.87, "RPBE": -0.35}, "with zero-point energies": {"r²SCAN": -0.79, "r²SCAN+rVV10": -0.89, "PBEsol": -0.84, "RPBE": -0.32}}, "from NH₃, leaving H₂": {"static": {"r²SCAN": 0.17, "r²SCAN+rVV10": 0.08, "PBEsol": 0.36, "RPBE": 0.47}, "with zero-point energies": {"r²SCAN": -0.24, "r²SCAN+rVV10": -0.33, "PBEsol": -0.04, "RPBE": 0.07}}}, "agreement": "r²SCAN, r²SCAN+rVV10, PBEsol and RPBE put the static solution energy from N₂ gas from -0.92 to -0.35 eV, a spread of 70% of r²SCAN's value.", "log₁₀ of the solubility in this form": {"under N₂": {"100 °C": {"r²SCAN": 6.7, "r²SCAN+rVV10": 8.0, "PBEsol": 7.4, "RPBE": 0.3}, "400 °C": {"r²SCAN": 1.8, "r²SCAN+rVV10": 2.5, "PBEsol": 2.2, "RPBE": -1.8}, "800 °C": {"r²SCAN": -0.4, "r²SCAN+rVV10": 0.0, "PBEsol": -0.2, "RPBE": -2.7}}, "under NH₃ and H₂": {"100 °C": {"r²SCAN": 3.5, "r²SCAN+rVV10": 4.7, "PBEsol": 0.8, "RPBE": -0.8}, "400 °C": {"r²SCAN": 2.6, "r²SCAN+rVV10": 3.2, "PBEsol": 1.1, "RPBE": 0.2}, "800 °C": {"r²SCAN": 2.3, "r²SCAN+rVV10": 2.8, "PBEsol": 1.4, "RPBE": 0.8}}}, "r²SCAN's lowest form": {"form": "The guest lies 1.73 Å from the nearest site, which is one of Al.", "guest's nearest atoms' distances, Å": {"Al": [1.86, 1.86, 1.86, 1.86]}, "guest's Bader charge, e": -2.45, "guest's Bader volume, Å³": 14.9, "quanta of the guest's vibrations, meV": [73, 73, 73], "relaxation volume, Å³": 9.5, "strain energy of the fixed cell, eV": 0.02, "atoms around the guest (x y z from it, Å)": "Al -1.07 -1.07 1.07; Al 1.07 -1.07 -1.07; Al -1.07 1.07 -1.07; Al 1.07 1.07 1.07; Al -1.00 -3.03 -1.00; Al 1.00 -3.03 1.00; Al -3.03 -1.00 -1.00; Al -1.00 -1.00 -3.03; Al 1.00 -1.00 3.03; Al 3.03 -1.00 1.00; Al -3.03 1.00 1.00; Al -1.00 1.00 3.03; Al 1.00 1.00 -3.03; Al 3.03 1.00 -1.00; Al -1.00 3.03 1.00; Al 1.00 3.03 -1.00"}}, "at a vacancy": {"lone vacancy's formation energy, eV": {"r²SCAN": 0.78, "r²SCAN+rVV10": 0.83, "PBEsol": 0.73, "RPBE": 0.58}, "solution energy, with the making of the vacancy, eV": {"from N₂ gas": {"static": {"r²SCAN": -0.04, "r²SCAN+rVV10": -0.08, "PBEsol": -0.11, "RPBE": 0.26}, "with zero-point energies": {"r²SCAN": -0.01, "r²SCAN+rVV10": -0.05, "PBEsol": -0.07, "RPBE": 0.29}}, "from NH₃, leaving H₂": {"static": {"r²SCAN": 0.95, "r²SCAN+rVV10": 0.92, "PBEsol": 1.12, "RPBE": 1.08}, "with zero-point energies": {"r²SCAN": 0.54, "r²SCAN+rVV10": 0.51, "PBEsol": 0.72, "RPBE": 0.68}}}, "binding energy, eV": {"static": {"r²SCAN": 0.0, "r²SCAN+rVV10": -0.01, "PBEsol": -0.04, "RPBE": -0.03}, "with zero-point energies": {"r²SCAN": 0.0, "r²SCAN+rVV10": -0.01, "PBEsol": -0.04, "RPBE": -0.03}}, "agreement": "r²SCAN, r²SCAN+rVV10, PBEsol and RPBE put the static binding energy from -0.04 to 0.00 eV.", "note": "The guest is hardly bound, or repelled, at the places tried near that vacancy, and one further off may bind it more.", "log₁₀ of the solubility in this form, with vacancies in equilibrium": {"under N₂": {"100 °C": {"r²SCAN": -2.8, "r²SCAN+rVV10": -2.2, "PBEsol": -1.9, "RPBE": -6.9}, "400 °C": {"r²SCAN": -3.0, "r²SCAN+rVV10": -2.7, "PBEsol": -2.5, "RPBE": -5.2}, "800 °C": {"r²SCAN": -3.0, "r²SCAN+rVV10": -2.8, "PBEsol": -2.7, "RPBE": -4.4}}, "under NH₃ and H₂": {"100 °C": {"r²SCAN": -6.0, "r²SCAN+rVV10": -5.6, "PBEsol": -8.5, "RPBE": -8.0}, "400 °C": {"r²SCAN": -2.2, "r²SCAN+rVV10": -2.0, "PBEsol": -3.6, "RPBE": -3.3}, "800 °C": {"r²SCAN": -0.3, "r²SCAN+rVV10": -0.1, "PBEsol": -1.1, "RPBE": -0.9}}}, "in r²SCAN": {"form": "The guest lies 1.67 Å from the nearest site, which is one of Al. Site with no atom of its own within 0.7 Å: Al (3.2 Å from the guest).", "guest's nearest atoms' distances, Å": {"Al": [1.84, 1.84, 1.87, 1.88]}, "guest's Bader charge, e": -2.46, "guest's Bader volume, Å³": 15.5, "quanta of the guest's vibrations, meV": [66, 71, 79], "relaxation volume, Å³": 7.3, "strain energy of the fixed cell, eV": 0.01, "atoms around the guest (x y z from it, Å)": "Al -1.13 -1.08 -0.98; Al 1.08 1.13 -0.98; Al 1.04 -1.04 1.15; Al -1.07 1.07 1.12; Al 3.01 -0.98 -0.91; Al 0.98 -3.01 -0.91; Al -1.05 1.05 -2.95; Al -3.06 1.02 -0.91; Al -1.02 3.06 -0.91; Al 3.02 1.03 1.10; Al -1.03 -3.02 1.10; Al -3.05 -0.98 1.09; Al 0.98 3.05 1.09; Al -1.02 -0.98 3.11; Al 0.98 1.02 3.11"}}}, "run_times": ["a perfect crystal, relaxed in r²SCAN in VASP, 3 runs (1 atoms): 31 to 73 s each on 32 vCPUs (AMD EPYC, Intel Xeon).", "a perfect crystal, relaxed in PBEsol in VASP, 2 runs (1 atoms): 27 to 30 s each on 32 vCPUs (AMD EPYC).", "a perfect crystal, relaxed in RPBE in VASP, 2 runs (1 atoms): 27 s each on 32 vCPUs (AMD EPYC).", "a perfect crystal, relaxed in r²SCAN+rVV10 in VASP, 2 runs (1 atoms): 52 to 121 s each on 32 vCPUs (AMD EPYC, Intel Xeon).", "a reference gas, relaxed in r²SCAN in VASP, with its vibrations, 3 runs (2 to 4 atoms): 197 to 542 s each on 16 vCPUs (AMD EPYC).", "a reference gas, relaxed in PBEsol in VASP, with its vibrations, 3 runs (2 to 4 atoms): 131 to 211 s each on 16 vCPUs (AMD EPYC).", "a reference gas, relaxed in RPBE in VASP, with its vibrations, 3 runs (2 to 4 atoms): 90 to 210 s each on 16 vCPUs (AMD EPYC).", "a reference gas, relaxed in r²SCAN+rVV10 in VASP, with its vibrations, 3 runs (2 to 4 atoms): 550 to 1,448 s each on 16 vCPUs (AMD EPYC).", "single points in r²SCAN and r²SCAN+rVV10 in VASP, with Bader charges by critic2, and r²SCAN's levels on the fine mesh, 5 runs (107 to 109 atoms): 731 to 3,571 s each on 32 vCPUs (AMD EPYC, Intel Xeon).", "a PBEsol single point in VASP, on the coarse mesh, 5 runs (107 to 109 atoms): 194 to 348 s each on 16 vCPUs (AMD EPYC, Intel Xeon).", "a RPBE single point in VASP, on the coarse mesh, 5 runs (107 to 109 atoms): 182 to 411 s each on 16 vCPUs (AMD EPYC).", "a search for forms and paths with the learned potential PET-MAD-S 1.6, which only proposes structures (109 atoms): 985 s on 8 vCPUs (AMD EPYC).", "a search for forms and paths with the learned potential PET-OMat-S 1.0, which only proposes structures (109 atoms): 389 s on 8 vCPUs (AMD EPYC).", "the choice of the next runs, with any further paths from the learned potential PET-MAD-S 1.6, 3 runs: 2 s each on 4 vCPUs (Intel Xeon).", "a r²SCAN single point in VASP, to screen a proposed structure, 8 runs (108 to 109 atoms): 198 to 527 s each on 16 vCPUs (AMD EPYC, Intel Xeon).", "a r²SCAN relaxation in VASP, with the guest's force constants, 2 runs (108 to 109 atoms): 1,093 to 1,451 s each on 32 vCPUs (AMD EPYC, Intel Xeon).", "a r²SCAN search for a saddle in VASP, with the guest's force constants and a descent to its ends (109 atoms): 2,485 s on 32 vCPUs (Intel Xeon).", "PBEsol single points in VASP, with and without spin, 3 runs (108 to 109 atoms): 522 to 800 s each on 16 vCPUs (AMD EPYC, Intel Xeon).", "a search for single sites' forms with the learned potential PET-MAD-S 1.6, which only proposes structures (107 atoms): 239 s on 4 vCPUs (AMD EPYC).", "a search for single sites' forms with the learned potential PET-OMat-S 1.0, which only proposes structures (107 atoms): 134 s on 4 vCPUs (AMD EPYC).", "a r²SCAN relaxation in VASP (107 atoms): 497 s on 32 vCPUs (Intel Xeon).", "a search for the guest's forms at a vacancy with the learned potential PET-MAD-S 1.6, which only proposes structures (108 atoms): 318 s on 8 vCPUs (AMD EPYC).", "a search for the guest's forms at a vacancy with the learned potential PET-OMat-S 1.0, which only proposes structures (108 atoms): 179 s on 8 vCPUs (AMD EPYC)."]}